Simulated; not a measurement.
{"formula": "Rb2AsCl3F2", "space_group": "P-1", "property": "effective masses", "method": {"name": "r²SCAN+rVV10 without spin–orbit coupling or phonons, as the bare bands' conductivity masses, averaged over each edge's carriers at 300 K", "program": "The DFT code and BoltzTraP2 26.3.1", "known_error": "We have no test on bands as narrow as its holes', whose masses depend strongly on the functional, and whose real carriers often hop as small polarons, while in our tests the electrons' masses of 12 semiconductors were 8% off HSE06's."}, "notes": ["A carrier's mass is the harmonic mean over directions.", "The distance to the next band is the least at one k-point, among the states within 0.1 eV of the edge.", "Values are capped at 50 mₑ. A heavier mass is only rough, and the interpolation's noise can make it far too light.", "Coordinates of k are in the reciprocal axes of the conventional cell.", "The remaining notes are on the crystal's structure and ground state.", "The gap of a halide in r²SCAN+rVV10 is typically 25 to 35% too narrow, by our tests."], "values": {"electron_mass_mₑ": 1.3, "electron_masses_by_direction_mₑ": {"at 10° from the normal to the bc plane": 0.81, "at 2° from b": 0.87, "normal to the ab plane": "over 50"}, "electron_density_of_states_mass_mₑ": 1.8, "effective_density_of_conduction_states_at_300_K_per_cm3": 6.2e+19, "conduction_bottom_at": "zone-boundary point k = (0, 0, 0.5)", "distance_to_the_next_conduction_band_eV": 0.26, "hole_mass_mₑ": 4.2, "hole_masses_by_direction_mₑ": {"at 7° from a": 2.7, "at 7° from the normal to the ac plane": 2.9, "normal to the ab plane": "over 50"}, "hole_density_of_states_mass_mₑ": 6.7, "effective_density_of_valence_states_at_300_K_per_cm3": 4.4e+20, "valence_top_at": "near k = (0.33, −0.33, 0.22)", "distance_to_the_next_valence_band_eV": 0.19}, "structure": {"cell": {"a": 7.277, "b": 7.281, "c": 12.766, "alpha": 84.56, "beta": 79.05, "gamma": 60.13}, "sites": [["Rb", "2i", 0.1048, 0.003, 0.6788], ["Rb", "2i", 0.3029, 0.3337, 0.0906], ["Rb", "2i", 0.4359, 0.3347, 0.6863], ["As", "1a", 0, 0, 0], ["As", "2i", 0.2006, 0.3357, 0.3902], ["Cl", "1f", 0.5, 0, 0.5], ["Cl", "2i", 0.1607, 0.6782, 0.885], ["Cl", "2i", 0.1863, 0.6777, 0.4995], ["Cl", "2i", 0.2389, 0.1223, 0.8854], ["Cl", "2i", 0.2843, 0.8, 0.1147], ["F", "2i", 0.0255, 0.5375, 0.307], ["F", "2i", 0.2287, 0.1362, 0.306], ["F", "2i", 0.4271, 0.3363, 0.3057]], "relaxed_in": "r²SCAN+rVV10", "starting_structure": "a guess, made by putting other elements into another crystal's structure, and relaxing or resizing it with learned potentials"}, "ground_state": {"method": "r²SCAN+rVV10", "program": "dft", "energy_above_hull_meV_per_atom": 0, "magnetic_order": "none"}, "notes_on_the_results": {"notes": ["Electrons, whose edge lies at the zone-boundary point k = (0, 0, 0.5): 0.81 mₑ at 10° from the normal to the bc plane, 0.87 at 2° from b and 330 normal to the ab plane, with a harmonic mean of 1.26. Their density-of-states mass, with all bands and valleys, is 1.83 mₑ. At the edge's own wavevector, the next band lies 0.36 eV higher. Among the states within 0.1 eV of the edge, that vertical distance falls to about 0.26 eV.", "Holes, whose edge lies at a point near k = (0.33, −0.33, 0.22): 2.69 mₑ at 7° from a, 2.93 at 7° from the normal to the ac plane and 3200 normal to the ab plane, with a harmonic mean of 4.20. Their density-of-states mass, with all bands and valleys, is 6.74 mₑ. At the edge's own wavevector, the next band lies 0.30 eV lower. Among the states within 0.1 eV of the edge, that vertical distance falls to about 0.19 eV."]}, "run_times": {"this_property": ["r²SCAN+rVV10 single point with band energies, 6 runs (24 atoms, 24 k-points): from 10 s (bands at 1 k-point) to 2.1 min (bands at 320 k-points) on 16 vCPUs, summing to 5.8 min.", "BoltzTraP2, band interpolation and Boltzmann transport (24 atoms, 5 bands, 582 irreducible k-points): 4 s on 4 vCPUs (AMD EPYC).", "Together these used 93 vCPU-minutes."]}}